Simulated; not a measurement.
{"formula": "Na3PTe4", "space_group": "I-43m", "property": "orbital make-up of the electronic states", "method": {"name": "r²SCAN+rVV10, with Löwdin's projections of the states", "program": "our DFT code", "known_error": "In our tests on 61 crystals, our DFT code and VASP agreed within 0.05 eV on a centre and 1 point on a share nine times in ten, but another choice of orbitals often changes a share by 10 to 60% of itself, and typically moves a centre by 0.1 eV, or by 0.3 for an early metal's d and 0.7 for a metal's p."}, "notes": ["Our DFT code projects the states on free atoms' orbitals, made orthogonal by Löwdin's method, and our own script averages over energy, so counts and shares are approximate.", "A shell's centre is the mean energy of the middle 80% of its filled states, over all its element's atoms, and its marks are the means around their 10% and 90% points. Its count includes its share of the bonds, so a formally empty shell has one too.", "Energies are from the Fermi level, and states are counted down to −17 eV. A shell may have gaps between its marks, so its centre is a mean and needn't be a level. Weight in a distant band can pull a mark far out, and the centre too.", "Densities of states are of both spins, and are converged to about 5%, except beside narrow peaks and in dips. Those at the Fermi level are averaged over about 0.1 eV, so beside a steep edge they take in its tail.", "The rest of the states lies in shells that aren't named, such as most elements' outer s, or in no orbital, as between the atoms. Most metals' empty p shells aren't projected on, so their neighbours' counts and shares take in part of that weight.", "These states are calculated without spin–orbit coupling, which would split Te 5p."], "caution": "The crystal's structure or ground state is in some doubt; see the notes after the results.", "values": {"filled_shells": {"P 3p": {"electrons_per_atom": 3.2, "centre_eV": -5.62, "lower_mark_eV": -11.1, "upper_mark_eV": -3.4}, "Te 5s": {"electrons_per_atom": 1.8, "centre_eV": -10.59, "lower_mark_eV": -12.4, "upper_mark_eV": -6.8}, "Te 5p": {"electrons_per_atom": 4.6, "centre_eV": -2.1, "lower_mark_eV": -4.9, "upper_mark_eV": -0.6}}, "states_at_the_fermi_level_per_eV_per_atom": 0.048, "mean_states_per_eV_per_atom_in_ranges_from_the_fermi_level": {"−1.5 to 0 eV": 0.62, "−0.3 to 0 eV": 0.16, "0 to 0.3 eV": 0.026, "0 to 1.5 eV": 0.14}, "shares_at_the_fermi_level_percent": {"Te 5p": 91, "the rest": 9}, "states_at_the_fermi_level_per_eV_per_atom_of_its_element": {"P 3p": 0.001, "Te 5s": 0.0, "Te 5p": 0.088}}, "structure": {"cell": {"a": 7.811}, "sites": [["Na", "6b", 0, 0.5, 0.5], ["P", "2a", 0, 0, 0], ["Te", "8c", 0.1831, 0.1831, 0.1831]], "relaxed_in": "r²SCAN+rVV10", "starting_structure": "a guess, made by putting other elements into another crystal's structure, and relaxing or resizing it with learned potentials"}, "ground_state": {"method": "r²SCAN+rVV10", "program": "our DFT code", "energy_above_hull_meV_per_atom": 42, "magnetic_order": "none"}, "notes_on_the_results": {"notes": ["Within 1.5 eV of the Fermi level the density of states, per eV and atom and averaged over about 0.1 eV, is highest (1.15) at −0.80 eV. It stays above half of that from −1.23 to −0.53 eV. Within 1.5 eV of the Fermi level it is lowest (0.025) at +0.10 eV.", "The remaining notes are on the crystal's structure and ground state.", "The ground state's bands, in r²SCAN+rVV10, touch or overlap only slightly, and that functional can close a real gap."]}, "run_times": {"this_property": ["Our DFT code, r²SCAN+rVV10 single point with density of states (8 atoms, 7×7×7 k-mesh, 12×12×12 k-mesh for the density of states): 17 s on 16 vCPUs (Intel Xeon)."]}}